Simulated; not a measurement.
{"material": "Fm-3m NiO(100) on F-43m CuBr(100)", "family": "junctions of semiconductors and insulators", "design": {"substrate": "CuBr", "film": "NiO", "fit": 1}, "method": "One abrupt interface between two stoichiometric slabs in vacuum, at 0 K, with the film strained to the substrate. Indices are on the axes of each space group's standard setting. Each crystal was relaxed beforehand in r²SCAN+rVV10 in VASP. The learned potential PET-MAD ranked its faces and endings, and with D3 chose the arrangement, and but for magnetic metals and some other magnets set the film's thinning and inner displacements and each slab's far face, which DFT holds as they are. r²SCAN+rVV10 in our DFT code (PAW, 480 eV, dipole correction) relaxed up to 6 Å on each side of the interface, and the same atoms of each slab alone, for up to three pairs of endings. The values are those of the pair with the highest work of separation less the cost of its two cuts, which is the potential's less what the bare slabs gain in DFT. Band edges are those of the unstrained bulk crystals in HSE06, plus any spin–orbit shift from r²SCAN in VASP, lined up by the atoms' potentials in each slab's middle, and followed to the interface along any field there.", "check_against_measurements": {"summary": "The valence offsets were compared with published measurements on 103 pairs, whatever face was measured, and the conduction offsets on 40, many of them derived from measured gaps. They were 0.91 and 0.93 eV off (root mean square). Half of the valence offsets were within 0.38 eV, but 19 missed by over 1 eV, and the worst by 3.9 eV. Sorted afterwards, those with a face that is said to be made neutral by a partly filled plane, or with a warning of a field, did no better than predicting no change, and those with a gap of over 6 eV were about 1.2 eV off. The work and the dipole are unchecked. About a fifth of the library was added after this comparison: most of its magnets, ordered alloys and semimetals, every crystal of over 24 atoms, and those with Pr, Nd or a noble gas.", "properties": {"valence offset": {"bar": "missed, with a mean error in a change of 0.92 eV, against a bar of 0.35 and 1.76 for predicting no change", "least_change_taken_as_resolved": "0.95 eV"}, "conduction offset": {"bar": "missed, with a mean error in a change of 0.70 eV, against a bar of 0.35 and 1.42 for predicting no change", "least_change_taken_as_resolved": "0.95 eV"}}}, "known_limit": "Our DFT code often warns that a k-mesh, which is shifted off Γ, lacks the crystal's symmetry. For 107 bulk crystals with that warning, the HSE06 gaps were within 0.1 eV of VASP's. Its effect on the slabs is untested.", "warnings": ["HSE06 can miss a magnet's gap by over 1 eV. It makes those of iron(III)'s and chromium(III)'s oxides too wide, and those of manganese(II)'s compounds too narrow.", "Nothing tests how far the two crystals would react in time, or whether this interface could be grown. Other faces, endings or oxygen contents can give very different values."], "caution": "Some of these results are doubtful; see the notes after them.", "substrate": {"formula": "CuBr", "space_group": "F-43m", "lattice_lengths_A": [5.624, 5.624, 5.624], "face": "(100)", "cells_in_the_ending": 2, "outer_planes_before_relaxing": "Cu, Br₂ at 1.4 Å, Cu₂ at 2.8 Å", "on_the_relaxed_bare_face": "each element's outermost atom lies at a depth of 0.0 Å for Br and 0.4 Å for Cu", "hse06_gap_eV": 2.19, "r2scan_rvv10_gap_without_spin_orbit_coupling_eV": 0.88, "spin_orbit_coupling_included": true, "bare_ionisation_energy_eV": 5.78, "bare_electron_affinity_eV": 3.6}, "film": {"formula": "NiO", "space_group": "Fm-3m", "lattice_lengths_A": [4.149, 4.149, 4.149], "face": "(100)", "cells_in_the_ending": 1, "outer_planes_before_relaxing": "Ni₂O₂, Ni₂O₂ at 2.1 Å", "on_the_relaxed_bare_face": "each element's outermost atom lies at a depth of 0.0 Å for O and 0.0 Å for Ni", "space_group_note": "The group is that without the spins. The cell was relaxed in a magnetic order of lower symmetry.", "note": "The lattice lengths are the unstrained crystal's, and the bare levels the strained film's.", "hse06_gap_eV": 4.63, "r2scan_rvv10_gap_without_spin_orbit_coupling_eV": 2.4, "spin_orbit_coupling_included": false, "bare_ionisation_energy_eV": 5.98, "bare_electron_affinity_eV": 1.36}, "fit": "2 cells of NiO(100) on 2 of CuBr(100), with [011] along [001], in 31.6 Å² and 104 atoms; the film is strained by −4.1% and −4.2% in the plane and +2.4% along its normal", "values": {"valence_offset_eV": -0.99, "conduction_offset_eV": 1.45, "work_of_separation_J_per_m2": 0.64, "shortest_distance_across_A": 2.1, "interface_dipole_eV": -0.79, "alignment": "straddling (type I), with the lower conduction edge in CuBr and the higher valence edge in CuBr"}, "standard_errors": {}, "definitions": {"valence_offset_eV": "The film's valence edge less the substrate's.", "conduction_offset_eV": "The film's conduction edge less the substrate's.", "work_of_separation_J_per_m2": "The energy to part the interface into two relaxed slabs, with the film still strained.", "shortest_distance_across_A": "The shortest distance between an atom of the substrate and one of the film.", "interface_dipole_eV": "How far joining raises the film's levels against the substrate's, from where a common vacuum level puts them."}, "search": ["the learned potential PET-MAD, with D3's dispersion, relaxed 32 placings of 2 pairs of endings, and has a work of separation of 0.63 J/m² for this one", "CuBr(100) is made neutral by a partly filled outer plane, and ends, before relaxing and in 2 cells of its face, in Cu, Br₂ at 1.4 Å, Cu₂ at 2.8 Å", "NiO ends, before relaxing and in one cell of its face, in Ni₂O₂, Ni₂O₂ at 2.1 Å", "the potential has no spin, and was given Mg in place of Ni"], "other_endings": ["in the same DFT with CuBr ending in Br, Cu₂ at 1.4 Å, Br₂ at 2.8 Å, which ranks 0.52 J/m² behind: valence offset +0.60 eV, conduction offset +3.04 eV, dipole +0.19 eV and work of separation 0.26 J/m², with a bare ionisation energy of 6.38 eV for CuBr and Ni–Br nearest across (its joined cell's furthest atom, of Cu, moved 0.97 Å)"], "bonding": "shortest distance across 2.10 Å (O–Cu, the film's atom first); contacts within 1.17 times their covalent radii and 0.7 Å of both atoms' shortest: O–Cu 3.2 per nm² at 2.10 Å, Ni–Br 3.2 per nm² at 2.81 Å", "magnetism": ["bulk NiO is antiferromagnetic, with 1.6 µB on Ni, which came lowest from 3 collinear starts in VASP's r²SCAN before it was relaxed, by 170 meV for each magnetic atom; longer and non-collinear orders weren't tried, and the real crystal's may differ", "in our DFT code's spheres, which differ from VASP's, its magnetic atoms nearest the interface have 1.5 µB on Ni, against 1.5 µB on Ni at the bare face; inside the slab they have 1.5 µB on Ni", "NiO's cells are counted as magnetic ones, and its slab's moments needn't cancel", "with spins started as in the bulk, the joined cell has 0.0 µB, and its parts 0.0"], "moments_of_the_structures_atoms_bohr_magnetons": [0.0, 0.0, -0.0, -0.0, 0.0, 0.0, 0.0, -0.0, 0.0, 0.0, -0.0, 0.0, 0.0, 0.0, -0.0, -0.0, 0.0, 0.0, 0.0, 0.0, 0.0, 0.0, -0.0, -0.0, 0.0, 0.0, 0.0, 0.0, -0.0, 0.02, -0.02, 0.01, 1.52, 0.06, -1.52, -0.06, 1.54, -0.03, -1.54, 0.03, 1.53, -0.0, -1.53, 0.0, 1.53, -0.0, -1.53, 0.0, 1.53, -0.0, -1.53, -0.0, 1.53, 0.0, -1.53, -0.0, 1.53, 0.01, -1.52, 0.01, 1.53, 0.04, -1.53, -0.02, 1.5, -0.07, -1.52, 0.04, 1.52, 0.06, -1.52, -0.06, 1.54, -0.03, -1.54, 0.03, 1.53, -0.0, -1.53, 0.0, 1.53, -0.0, -1.53, 0.0, 1.53, -0.0, -1.53, 0.0, 1.53, 0.0, -1.53, -0.0, 1.52, -0.01, -1.53, 0.01, 1.53, 0.02, -1.54, -0.04, 1.52, -0.06, -1.5, 0.07], "structure": {"cell_A": [[3.976, 3.976, 0.0], [-3.976, 3.976, 0.0], [0.0, 0.0, 53.76]], "symbols": "Cu Br Br Cu Cu Br Br Cu Cu Br Br Cu Cu Br Br Cu Cu Br Br Cu Cu Br Br Cu Cu Br Br Cu Cu Br Br Cu Ni O Ni O Ni O Ni O Ni O Ni O Ni O Ni O Ni O Ni O Ni O Ni O Ni O Ni O Ni O Ni O Ni O Ni O Ni O Ni O Ni O Ni O Ni O Ni O Ni O Ni O Ni O Ni O Ni O Ni O Ni O Ni O Ni O Ni O Ni O Ni O", "substrate_atoms": 32, "positions_from_the_learned_potential_A": [[-3.95, 3.95, 7.39], [1.78, 3.98, 6.91], [-1.72, 3.98, 6.9], [1.97, 1.98, 8.27], [1.96, 5.99, 8.28], [-0.01, 1.99, 9.82], [-0.01, 5.96, 9.82], [-3.98, 3.98, 11.21], [0.0, 3.98, 11.21], [1.99, 3.98, 12.62], [-1.99, 3.98, 12.62], [1.99, 1.99, 14.03], [-1.99, 1.99, 14.03], [0.0, 1.99, 15.43], [0.0, 5.96, 15.43], [-3.98, 3.98, 16.84], [0.0, 3.98, 16.84], [1.99, 3.98, 18.24], [-1.99, 3.98, 18.24], [-1.99, 5.96, 19.65], [-1.99, 1.99, 19.65], [-0.0, 1.99, 21.06], [-0.0, 5.96, 21.06], [-3.97, 3.97, 22.43], [0.01, 3.98, 22.43], [1.99, 4.03, 23.86], [-1.98, 4.03, 23.86], [1.84, 2.16, 25.33], [-1.79, 2.16, 25.33], [0.01, 1.32, 26.73], [0.02, 5.86, 26.62], [0.03, 3.59, 26.49], [1.98, 3.68, 46.85], [-2.0, 5.67, 46.86], [-0.01, 5.67, 46.85], [-0.01, 3.68, 46.86], [-1.99, 5.67, 44.7], [-0.0, 5.67, 44.68], [-0.01, 3.68, 44.7], [1.98, 3.68, 44.68], [-0.01, 5.67, 42.55], [-0.01, 3.68, 42.52], [1.98, 3.68, 42.55], [-1.99, 5.67, 42.53], [-0.01, 3.68, 40.38], [1.98, 3.68, 40.38], [-1.99, 5.67, 40.38], [-0.01, 5.67, 40.38], [1.99, 3.68, 38.26], [-1.99, 5.67, 38.26], [-0.0, 5.67, 38.26], [-0.0, 3.68, 38.26], [-1.99, 5.66, 36.13], [0.0, 5.66, 36.13], [0.0, 3.68, 36.13], [1.99, 3.68, 36.13], [0.0, 5.66, 33.96], [-0.0, 3.68, 34.01], [1.99, 3.68, 33.96], [-1.99, 5.67, 34.01], [-0.0, 3.68, 31.8], [1.99, 3.68, 31.85], [-1.99, 5.66, 31.8], [-0.0, 5.66, 31.86], [1.99, 3.68, 29.69], [-1.99, 5.66, 29.68], [-0.0, 5.67, 29.56], [-0.0, 3.68, 29.65], [-0.01, 1.69, 46.85], [-0.01, 7.66, 46.86], [-2.0, 3.68, 46.85], [1.98, 5.67, 46.86], [-0.0, 7.66, 44.7], [-1.99, 3.68, 44.68], [1.98, 5.67, 44.7], [-0.01, 1.69, 44.68], [-1.99, 3.68, 42.55], [1.98, 5.67, 42.52], [-0.01, 1.69, 42.55], [-0.01, 7.66, 42.53], [1.98, 5.67, 40.38], [-0.01, 1.7, 40.38], [-0.01, 7.66, 40.38], [-1.99, 3.68, 40.38], [-0.0, 1.69, 38.26], [-0.0, 7.66, 38.26], [-1.99, 3.68, 38.26], [1.99, 5.67, 38.26], [0.0, 7.65, 36.13], [-1.99, 3.68, 36.13], [1.99, 5.66, 36.13], [0.0, 1.69, 36.13], [-1.99, 3.68, 33.96], [1.99, 5.67, 34.01], [0.0, 1.69, 33.96], [0.0, 7.65, 34.0], [1.99, 5.66, 31.8], [0.0, 1.69, 31.85], [0.0, 7.65, 31.8], [-1.99, 3.68, 31.85], [-0.0, 1.68, 29.59], [-0.0, 7.65, 29.7], [-1.99, 3.67, 29.69], [1.99, 5.66, 29.68]], "relaxed_positions_A": [[-3.95, 3.95, 7.39], [1.78, 3.98, 6.91], [-1.72, 3.98, 6.9], [1.97, 1.98, 8.27], [1.96, 5.99, 8.28], [-0.01, 1.99, 9.82], [-0.01, 5.96, 9.82], [-3.98, 3.98, 11.21], [0.0, 3.98, 11.21], [1.99, 3.98, 12.62], [-1.99, 3.98, 12.62], [1.99, 1.99, 14.03], [-1.99, 1.99, 14.03], [0.0, 1.99, 15.43], [0.0, 5.96, 15.43], [-3.98, 3.98, 16.84], [0.0, 3.98, 16.84], [1.99, 3.98, 18.24], [-1.99, 3.98, 18.24], [-1.99, 5.96, 19.65], [-1.99, 1.99, 19.65], [0.0, 1.99, 21.06], [0.0, 5.96, 21.06], [-3.97, 3.97, 22.5], [0.01, 3.97, 22.49], [1.99, 4.02, 23.92], [-1.97, 4.02, 23.92], [1.88, 2.17, 25.45], [-1.85, 2.18, 25.45], [0.01, 1.4, 26.77], [0.01, 5.86, 26.71], [0.01, 3.63, 27.38], [1.96, 3.7, 46.71], [-2.02, 5.68, 46.72], [-0.03, 5.68, 46.71], [-0.03, 3.7, 46.72], [-2.01, 5.68, 44.56], [-0.02, 5.68, 44.54], [-0.02, 3.7, 44.55], [1.96, 3.7, 44.54], [-0.02, 5.69, 42.4], [-0.02, 3.7, 42.38], [1.96, 3.7, 42.4], [-2.01, 5.69, 42.38], [-0.02, 3.7, 40.24], [1.96, 3.7, 40.24], [-2.01, 5.69, 40.24], [-0.02, 5.69, 40.24], [1.97, 3.7, 38.11], [-2.01, 5.68, 38.11], [-0.02, 5.68, 38.11], [-0.02, 3.7, 38.11], [-2.01, 5.68, 35.99], [-0.02, 5.68, 35.99], [-0.02, 3.69, 35.99], [1.97, 3.69, 35.99], [-0.01, 5.67, 33.85], [-0.01, 3.68, 33.85], [1.98, 3.68, 33.86], [-2.0, 5.67, 33.86], [-0.0, 3.68, 31.72], [1.98, 3.68, 31.72], [-1.99, 5.66, 31.72], [-0.0, 5.65, 31.72], [2.02, 3.66, 29.62], [-1.98, 5.65, 29.64], [0.01, 5.68, 29.56], [0.01, 3.67, 29.47], [-0.03, 1.71, 46.71], [-0.03, 7.67, 46.72], [-2.02, 3.7, 46.71], [1.96, 5.68, 46.72], [-0.02, 7.67, 44.56], [-2.01, 3.7, 44.54], [1.96, 5.68, 44.55], [-0.02, 1.71, 44.54], [-2.01, 3.7, 42.4], [1.96, 5.69, 42.38], [-0.02, 1.71, 42.4], [-0.02, 7.67, 42.38], [1.96, 5.69, 40.24], [-0.02, 1.71, 40.24], [-0.02, 7.68, 40.24], [-2.01, 3.7, 40.24], [-0.02, 1.71, 38.11], [-0.02, 7.67, 38.11], [-2.01, 3.7, 38.11], [1.97, 5.68, 38.11], [-0.02, 7.67, 35.99], [-2.01, 3.69, 35.99], [1.97, 5.68, 35.99], [-0.02, 1.7, 35.99], [-2.0, 3.68, 33.86], [1.98, 5.67, 33.86], [-0.01, 1.7, 33.85], [-0.01, 7.66, 33.86], [1.99, 5.67, 31.71], [-0.0, 1.7, 31.72], [-0.0, 7.65, 31.73], [-1.98, 3.68, 31.72], [0.01, 1.65, 29.57], [0.01, 7.64, 29.7], [-1.99, 3.66, 29.62], [2.0, 5.65, 29.64]], "largest_force_eV_per_A": 0.058}, "notes_on_the_results": {"warnings": ["CuBr's bare levels, and so the dipole, are those of its partly filled plane, and may be far from a real surface's. So may the line-up, where the crystals hardly bond.", "In the slab of NiO, the elements' potentials have shifted from the bulk's by amounts that differ by 0.26 eV, and their mean places its edges.", "Alone, the slab of CuBr has rearranged, moving an atom of Cu by 1.7 Å. Its bare levels are that slab's, and the work is measured against it."]}, "run_times": ["structure search with the learned potential PET-MAD and D3 (104 atoms): 156 s on 16 vCPUs (AMD EPYC).", "r²SCAN+rVV10 potentials and edges of a bulk crystal in our DFT code, 2 runs (2 to 4 atoms): 6 to 7 s each on 16 vCPUs (AMD EPYC).", "HSE06 band edges of a bulk crystal in our DFT code, 2 runs (2 to 4 atoms): 6 to 9 s each on 16 vCPUs (AMD EPYC).", "r²SCAN+rVV10 relaxation of a slab in our DFT code, 6 runs (32 to 104 atoms): 42 to 3,908 s each on 16 vCPUs (AMD EPYC, Intel Xeon).", "r²SCAN+rVV10 single point of a slab in our DFT code, 5 runs (32 to 104 atoms): 35 to 432 s each on 16 vCPUs (Intel Xeon)."]}